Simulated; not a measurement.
{"material": "Fm-3m Co₂MnAl(110) on I-42d ZnSnP₂(110)", "family": "metals on semiconductors and insulators", "design": {"substrate": "ZnSnP2", "film": "Co2MnAl", "fit": 1}, "method": "One abrupt interface between two stoichiometric slabs in vacuum, at 0 K, with the film strained to the substrate. Indices are on the axes of each space group's standard setting. Each crystal was relaxed beforehand in r²SCAN+rVV10 in VASP. The learned potential PET-MAD ranked its faces and endings, and with D3 chose the arrangement, and but for magnetic metals and some other magnets set the film's thinning and inner displacements and each slab's far face, which DFT holds as they are. r²SCAN+rVV10 in our DFT code (PAW, 480 eV, dipole correction) relaxed up to 6 Å on each side of the interface, and the same atoms of each slab alone, for up to three pairs of endings. The values are those of the pair with the highest work of separation less the cost of its two cuts, which is the potential's less what the bare slabs gain in DFT. Band edges are those of the unstrained bulk crystals in HSE06, plus any spin–orbit shift from r²SCAN in VASP, lined up by the atoms' potentials in each slab's middle, and followed to the interface along any field there.", "check_against_measurements": {"summary": "The barriers were compared with published measurements on 249 pairs, whatever face was measured and with a pair's two barriers related by its measured gap, and were 0.45 eV off for electrons and 0.53 for holes (root mean square), with the largest misses on wide gaps. Their differences between two substrates under one metal beat predicting none, though for electrons only narrowly without the gaps of over 5 eV, but those between two metals on one substrate didn't: they were 0.44 eV off against 0.38, though 70% of those measured at 0.2 eV or more had the right sign. The works were compared with those of 62 pairs, mostly from liquid drops on ceramics or glass and then raised by 28% (the median by which the solid metals' calculated surface energies exceed their liquids' measured surface tensions), and were 0.76 J/m² too high on average, most of all on nitrides, SiC and diamond, and their differences were worse than predicting none (1.04 against 0.54 J/m²). The dipole is unchecked. Where two metals' barriers were calculated to differ by 0.65 eV or more, the measured difference was typically a third of that, so a ranking of metals is the calculation's, and may not hold in real contacts. The 25 electron barriers that were calculated at 0.6 eV or less, with 1.5 eV or more for holes, were 0.5 eV too low on average. About a fifth of the library was added after this comparison: most of its magnets, ordered alloys and semimetals, every crystal of over 24 atoms, and those with Pr, Nd or a noble gas. Eleven electron barriers with those metals, seven of them Cr's, were then 0.77 eV off, or 0.43 without Cr on BN, which was 2.2 eV too low. Three more were stopped unfinished.", "properties": {"electron barrier": {"bar": "missed, with an error in a change of substrate of 0.63 eV, against a bar of 0.40 and 1.31 for predicting no change", "least_change_taken_as_resolved": "0.65 eV"}, "hole barrier": {"bar": "missed, with an error in a change of substrate of 0.80 eV, against a bar of 0.40 and 1.71 for predicting no change", "least_change_taken_as_resolved": "0.8 eV"}}, "failed": {"a barrier's change between two metals on one substrate": "an error of 0.44 eV, against a bar of 0.40 and 0.38 for predicting no change", "work of separation": "an error in a change of 1.04 J/m², against a bar of 0.45 and 0.54 for predicting no change"}}, "known_limit": "Against measurements of liquid metals on crystals with a gap, this method's works of separation did worse than predicting no change. They are those of ideal, clean faces, and can be many times the measured ones, above all on diamond, SiC and nitrides. Our DFT code often warns that a k-mesh, which is shifted off Γ, lacks the crystal's symmetry. For 107 bulk crystals with that warning, the HSE06 gaps were within 0.1 eV of VASP's. Its effect on the slabs is untested.", "warnings": ["r²SCAN often makes a magnetic metal's moments too large, as it may Co₂MnAl's.", "Nothing tests how far the two crystals would react in time, or whether this interface could be grown. Other faces, endings or oxygen contents can give very different values."], "substrate": {"formula": "ZnSnP2", "space_group": "I-42d", "lattice_lengths_A": [5.631, 5.631, 11.285], "face": "(110)", "cells_in_the_ending": 1, "outer_planes_before_relaxing": "ZnSnP₂, ZnSnP₂ at 2.1 Å", "on_the_relaxed_bare_face": "each element's outermost atom lies at a depth of 0.0 Å for P, 0.7 Å for Sn and 0.7 Å for Zn", "hse06_gap_eV": 1.72, "r2scan_rvv10_gap_without_spin_orbit_coupling_eV": 1.29, "spin_orbit_coupling_included": true, "bare_ionisation_energy_eV": 5.61, "bare_electron_affinity_eV": 3.9}, "film": {"formula": "Co2MnAl", "space_group": "Fm-3m", "lattice_lengths_A": [5.646, 5.646, 5.646], "face": "(110)", "cells_in_the_ending": 1, "outer_planes_before_relaxing": "Co₂MnAl, Co₂MnAl at 2.0 Å", "on_the_relaxed_bare_face": "each element's outermost atom lies at a depth of 0.0 Å for Co, 0.1 Å for Mn and 0.1 Å for Al", "note": "The lattice lengths are the unstrained crystal's, and the bare levels the strained film's.", "bare_work_function_eV": 4.83}, "fit": "2 cells of Co₂MnAl(110) on 1 of ZnSnP₂(110), with [1-12] along [1-11], in 44.9 Å² and 96 atoms; the film is strained by −0.1% and −0.3% in the plane and +0.2% along its normal", "values": {"electron_barrier_eV": 0.71, "hole_barrier_eV": 1.0, "work_of_separation_J_per_m2": 2.82, "shortest_distance_across_A": 2.13, "interface_dipole_eV": 0.21}, "standard_errors": {}, "definitions": {"electron_barrier_eV": "The substrate's conduction edge less the Fermi level.", "hole_barrier_eV": "The Fermi level less the substrate's valence edge.", "work_of_separation_J_per_m2": "The energy to part the interface into two relaxed slabs, with the film still strained.", "shortest_distance_across_A": "The shortest distance between an atom of the substrate and one of the film.", "interface_dipole_eV": "How far joining raises the film's levels against the substrate's, from where a common vacuum level puts them."}, "search": ["the learned potential PET-MAD, with D3's dispersion, relaxed 32 placings, and has a work of separation of 2.49 J/m² for this one", "ZnSnP₂ ends, before relaxing and in one cell of its face, in ZnSnP₂, ZnSnP₂ at 2.1 Å", "Co₂MnAl ends, before relaxing and in one cell of its face, in Co₂MnAl, Co₂MnAl at 2.0 Å", "the potential has no spin, and was given Ni in place of Co and Cr in place of Mn", "in the search, magnetic Co₂MnAl kept its bulk's structure throughout"], "other_endings": [], "bonding": "shortest distance across 2.13 Å (Co–P, the film's atom first); contacts within 1.17 times their covalent radii and 0.7 Å of both atoms' shortest: Co–P 8.9 per nm² at 2.13–2.29 Å, Mn–P 8.9 per nm² at 2.55–2.74 Å, Mn–Zn 2.2 per nm² at 2.57 Å, Al–Zn 2.2 per nm² at 2.60 Å, Al–Sn 2.2 per nm² at 2.68 Å, Mn–Sn 2.2 per nm² at 2.71 Å, Co–Zn 4.5 per nm² at 2.73–2.85 Å, Co–Sn 4.5 per nm² at 2.74–2.87 Å", "magnetism": ["bulk Co₂MnAl is ferromagnetic, with 0.8 µB on Co and 2.9 µB on Mn and 4.1 µB for each formula unit, which came lowest from 10 collinear starts in VASP's r²SCAN before it was relaxed, by 54 meV for each magnetic atom; longer and non-collinear orders weren't tried, and the real crystal's may differ", "in our DFT code's spheres, which differ from VASP's, its magnetic atoms nearest the interface have 1.0 to 1.1 µB on Co and 3.3 to 3.4 µB on Mn, against 1.5 µB on Co and 3.4 µB on Mn at the bare face; inside the slab they have 0.8 to 0.9 µB on Co and 2.8 µB on Mn", "with spins started as in the bulk, the joined cell has 57.3 µB, and its parts 59.3"], "moments_of_the_structures_atoms_bohr_magnetons": [-0.0, -0.0, -0.0, -0.0, -0.0, -0.0, -0.0, -0.0, 0.0, -0.0, -0.0, -0.0, -0.0, -0.0, 0.0, -0.0, -0.0, -0.0, -0.0, -0.0, -0.0, -0.0, -0.0, -0.0, 0.0, -0.0, -0.0, -0.0, -0.0, -0.0, 0.0, -0.0, -0.0, -0.0, -0.0, -0.0, -0.01, -0.0, -0.0, -0.0, 0.01, -0.0, -0.01, -0.0, -0.01, -0.01, -0.01, -0.01, 1.43, 1.43, 3.41, -0.11, 1.03, 1.02, 2.87, -0.11, 0.86, 0.85, 2.84, -0.1, 0.91, 0.8, 2.81, -0.1, 1.08, 1.11, 2.89, -0.09, 1.13, 1.03, 3.35, -0.08, 1.43, 1.43, 3.41, -0.11, 1.03, 1.02, 2.88, -0.11, 0.85, 0.84, 2.84, -0.1, 0.9, 0.82, 2.8, -0.1, 1.04, 1.09, 2.9, -0.09, 1.06, 0.99, 3.28, -0.06], "structure": {"cell_A": [[6.906, 0.0, 0.0], [-2.315, 6.506, 0.0], [0.0, 0.0, 48.0]], "symbols": "P Zn Sn P P Zn Sn P P Zn Sn P P Zn Sn P P Zn Sn P P Zn Sn P P Zn Sn P P Zn Sn P P Zn Sn P P Zn Sn P P Zn Sn P P Zn Sn P Co Co Mn Al Co Co Mn Al Co Co Mn Al Co Co Mn Al Co Co Mn Al Co Co Mn Al Co Co Mn Al Co Co Mn Al Co Co Mn Al Co Co Mn Al Co Co Mn Al Co Co Mn Al", "substrate_atoms": 48, "positions_from_the_learned_potential_A": [[5.89, 0.79, 7.0], [-0.83, 3.08, 7.59], [1.4, 6.22, 7.56], [1.23, 3.89, 6.93], [4.52, 3.98, 9.09], [2.24, 3.29, 9.03], [-2.28, 6.5, 9.14], [2.36, 0.92, 9.26], [1.2, 4.12, 11.04], [1.15, 6.5, 11.17], [5.74, 3.24, 11.16], [5.72, 0.73, 11.24], [2.25, 0.74, 13.06], [0.0, 0.0, 13.14], [2.3, 3.25, 13.14], [4.65, 4.14, 13.23], [5.8, 0.88, 15.05], [-1.16, 3.25, 15.13], [3.45, 0.0, 15.13], [1.09, 4.0, 15.22], [4.55, 4.0, 17.04], [2.3, 3.25, 17.12], [0.0, 0.0, 17.12], [2.35, 0.88, 17.21], [1.19, 4.14, 19.03], [3.45, 0.0, 19.12], [-1.16, 3.25, 19.12], [5.7, 0.74, 19.2], [2.25, 0.74, 21.02], [0.0, 0.0, 21.11], [2.3, 3.25, 21.11], [4.65, 4.14, 21.19], [5.8, 0.88, 23.01], [-1.16, 3.25, 23.1], [3.45, 0.0, 23.1], [1.09, 4.0, 23.18], [4.55, 4.0, 25.02], [2.32, 3.22, 25.02], [0.0, 0.01, 25.07], [2.36, 0.87, 25.21], [1.17, 4.15, 26.86], [1.14, 6.49, 27.13], [5.72, 3.31, 27.14], [5.7, 0.78, 27.15], [2.45, 0.57, 29.23], [-0.01, 0.08, 28.97], [2.19, 3.12, 28.86], [4.73, 4.2, 29.36], [4.78, 2.1, 41.07], [0.18, 0.47, 41.07], [2.47, 6.17, 41.07], [2.48, 1.29, 41.07], [3.62, 5.35, 39.07], [3.63, 0.47, 39.07], [3.63, 2.91, 39.07], [5.93, 1.29, 39.07], [4.78, 2.1, 37.07], [0.18, 0.47, 37.07], [2.47, 6.17, 37.07], [2.48, 1.29, 37.07], [3.62, 5.35, 35.07], [3.63, 0.47, 35.07], [3.63, 2.91, 35.07], [5.93, 1.29, 35.07], [4.78, 2.1, 33.07], [0.18, 0.47, 33.07], [2.47, 6.17, 33.07], [2.48, 1.29, 33.07], [3.62, 5.35, 31.07], [3.63, 0.47, 31.07], [3.63, 2.91, 31.07], [5.93, 1.29, 31.07], [0.17, 5.35, 41.07], [2.48, 3.73, 41.07], [0.18, 2.91, 41.07], [4.78, 4.54, 41.07], [1.33, 2.1, 39.07], [-0.98, 3.73, 39.07], [-0.98, 6.17, 39.07], [1.32, 4.54, 39.07], [0.17, 5.35, 37.07], [2.48, 3.73, 37.07], [0.18, 2.91, 37.07], [4.78, 4.54, 37.07], [1.33, 2.1, 35.07], [-0.98, 3.73, 35.07], [-0.98, 6.17, 35.07], [1.32, 4.54, 35.07], [0.17, 5.35, 33.07], [2.48, 3.73, 33.07], [0.18, 2.91, 33.07], [4.78, 4.54, 33.07], [1.33, 2.1, 31.07], [-0.98, 3.73, 31.07], [-0.98, 6.17, 31.07], [1.32, 4.54, 31.07]], "relaxed_positions_A": [[5.89, 0.79, 7.0], [-0.83, 3.08, 7.59], [1.4, 6.22, 7.56], [1.23, 3.89, 6.93], [4.52, 3.98, 9.09], [2.24, 3.29, 9.03], [-2.28, 6.5, 9.14], [2.36, 0.92, 9.26], [1.2, 4.12, 11.04], [1.15, 6.5, 11.17], [5.74, 3.24, 11.16], [5.72, 0.73, 11.24], [2.25, 0.74, 13.06], [0.0, 0.0, 13.14], [2.3, 3.25, 13.14], [4.65, 4.14, 13.23], [5.8, 0.88, 15.05], [-1.16, 3.25, 15.13], [3.45, 0.0, 15.13], [1.09, 4.0, 15.22], [4.55, 4.0, 17.04], [2.3, 3.25, 17.12], [0.0, 0.0, 17.12], [2.35, 0.88, 17.21], [1.19, 4.14, 19.03], [3.45, 0.0, 19.12], [-1.16, 3.25, 19.12], [5.7, 0.74, 19.2], [2.25, 0.74, 21.02], [0.0, 0.0, 21.11], [2.3, 3.25, 21.11], [4.65, 4.14, 21.19], [5.8, 0.88, 23.01], [-1.16, 3.25, 23.1], [3.45, 0.0, 23.1], [1.09, 4.0, 23.18], [4.55, 3.99, 25.0], [2.31, 3.25, 25.05], [0.01, -0.0, 25.09], [2.36, 0.89, 25.2], [1.19, 4.17, 26.9], [1.13, 6.52, 27.13], [5.75, 3.26, 27.1], [5.74, 0.72, 27.19], [2.59, 0.56, 29.31], [0.15, 0.03, 28.97], [2.29, 3.23, 28.92], [4.93, 4.0, 29.39], [4.78, 1.57, 41.09], [0.18, -0.06, 41.09], [2.47, 5.64, 41.09], [2.48, 0.76, 41.09], [3.62, 4.82, 39.09], [3.63, -0.06, 39.09], [3.63, 2.38, 39.09], [5.93, 0.76, 39.09], [4.78, 1.57, 37.09], [0.18, -0.06, 37.09], [2.47, 5.64, 37.09], [2.48, 0.76, 37.09], [3.62, 4.82, 35.09], [3.63, -0.06, 35.08], [3.62, 2.38, 35.1], [5.93, 0.75, 35.1], [4.77, 1.58, 33.12], [0.18, -0.06, 33.09], [2.47, 5.64, 33.08], [2.46, 0.77, 33.06], [3.55, 4.85, 30.93], [3.64, -0.07, 31.07], [3.66, 2.35, 31.09], [5.9, 0.78, 31.18], [0.17, 4.82, 41.09], [2.47, 3.2, 41.09], [0.17, 2.38, 41.09], [4.77, 4.01, 41.09], [1.33, 1.57, 39.09], [-0.98, 3.2, 39.09], [-0.98, 5.64, 39.09], [1.32, 4.01, 39.09], [0.17, 4.82, 37.09], [2.47, 3.2, 37.09], [0.17, 2.38, 37.09], [4.77, 4.01, 37.09], [1.33, 1.57, 35.08], [-0.98, 3.2, 35.08], [-0.99, 5.64, 35.11], [1.32, 4.01, 35.1], [0.13, 4.84, 33.14], [2.48, 3.19, 33.1], [0.18, 2.38, 33.08], [4.75, 4.02, 33.07], [1.29, 1.6, 30.89], [-0.98, 3.19, 31.08], [-0.99, 5.64, 31.07], [1.25, 4.05, 31.26]], "largest_force_eV_per_A": 0.06}, "run_times": ["structure search with the learned potential PET-MAD and D3 (96 atoms): 234 s on 16 vCPUs (AMD EPYC).", "r²SCAN+rVV10 potentials and edges of a bulk crystal in our DFT code (8 atoms): 7 s on 16 vCPUs (AMD EPYC).", "HSE06 band edges of a bulk crystal in our DFT code (8 atoms): 9 s on 16 vCPUs (AMD EPYC).", "r²SCAN+rVV10 relaxation of a slab in our DFT code, 3 runs (48 to 96 atoms): 102 to 3,459 s each on 16 vCPUs (AMD EPYC, Intel Xeon).", "r²SCAN+rVV10 single point of a slab in our DFT code (96 atoms): 396 s on 60 vCPUs (Intel Xeon).", "r²SCAN+rVV10 single point of a slab in our DFT code, 2 runs (48 atoms): 86 to 116 s each on 16 vCPUs (AMD EPYC, Intel Xeon)."]}